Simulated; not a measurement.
{"material": "Pnma PtSi(101) on R-3m CsICl₂(11-20)", "family": "metals on semiconductors and insulators", "design": {"substrate": "CsICl2", "film": "PtSi", "fit": 1}, "method": "One abrupt interface between two stoichiometric slabs in vacuum, at 0 K, with the film strained to the substrate. Indices are on the axes of each space group's standard setting. Each crystal was relaxed beforehand in r²SCAN+rVV10 in VASP. The learned potential PET-MAD ranked its faces and endings, and with D3 chose the arrangement, and but for magnetic metals and some other magnets set the film's thinning and inner displacements and each slab's far face, which DFT holds as they are. r²SCAN+rVV10 in our DFT code (PAW, 480 eV, dipole correction) relaxed up to 6 Å on each side of the interface, and the same atoms of each slab alone, for up to three pairs of endings. The values are those of the pair with the highest work of separation less the cost of its two cuts, which is the potential's less what the bare slabs gain in DFT. Band edges are those of the unstrained bulk crystals in HSE06, plus any spin–orbit shift from r²SCAN in VASP, lined up by the atoms' potentials in each slab's middle, and followed to the interface along any field there.", "check_against_measurements": {"summary": "The barriers were compared with published measurements on 249 pairs, whatever face was measured and with a pair's two barriers related by its measured gap, and were 0.45 eV off for electrons and 0.53 for holes (root mean square), with the largest misses on wide gaps. Their differences between two substrates under one metal beat predicting none, though for electrons only narrowly without the gaps of over 5 eV, but those between two metals on one substrate didn't: they were 0.44 eV off against 0.38, though 70% of those measured at 0.2 eV or more had the right sign. The works were compared with those of 62 pairs, mostly from liquid drops on ceramics or glass and then raised by 28% (the median by which the solid metals' calculated surface energies exceed their liquids' measured surface tensions), and were 0.76 J/m² too high on average, most of all on nitrides, SiC and diamond, and their differences were worse than predicting none (1.04 against 0.54 J/m²). The dipole is unchecked. Where two metals' barriers were calculated to differ by 0.65 eV or more, the measured difference was typically a third of that, so a ranking of metals is the calculation's, and may not hold in real contacts. The 25 electron barriers that were calculated at 0.6 eV or less, with 1.5 eV or more for holes, were 0.5 eV too low on average. About a fifth of the library was added after this comparison: most of its magnets, ordered alloys and semimetals, every crystal of over 24 atoms, and those with Pr, Nd or a noble gas. Eleven electron barriers with those metals, seven of them Cr's, were then 0.77 eV off, or 0.43 without Cr on BN, which was 2.2 eV too low. Three more were stopped unfinished.", "properties": {"electron barrier": {"bar": "missed, with an error in a change of substrate of 0.63 eV, against a bar of 0.40 and 1.31 for predicting no change", "least_change_taken_as_resolved": "0.65 eV"}, "hole barrier": {"bar": "missed, with an error in a change of substrate of 0.80 eV, against a bar of 0.40 and 1.71 for predicting no change", "least_change_taken_as_resolved": "0.8 eV"}}, "failed": {"a barrier's change between two metals on one substrate": "an error of 0.44 eV, against a bar of 0.40 and 0.38 for predicting no change", "work of separation": "an error in a change of 1.04 J/m², against a bar of 0.45 and 0.54 for predicting no change"}}, "known_limit": "Against measurements of liquid metals on crystals with a gap, this method's works of separation did worse than predicting no change. They are those of ideal, clean faces, and can be many times the measured ones, above all on diamond, SiC and nitrides.", "warnings": ["Nothing tests how far the two crystals would react in time, or whether this interface could be grown. Other faces, endings or oxygen contents can give very different values."], "caution": "Some of these results are doubtful; see the notes after them.", "substrate": {"formula": "CsICl2", "space_group": "R-3m", "lattice_lengths_A": [6.236, 6.236, 12.248], "face": "(11-20)", "cells_in_the_ending": 1, "outer_planes_before_relaxing": "CsICl₂, CsICl₂ at 3.1 Å", "on_the_relaxed_bare_face": "each element's outermost atom lies at a depth of 0.0 Å for I, 0.0 Å for Cl and 0.4 Å for Cs", "hse06_gap_eV": 3.21, "r2scan_rvv10_gap_without_spin_orbit_coupling_eV": 2.47, "spin_orbit_coupling_included": true, "bare_ionisation_energy_eV": 6.58, "bare_electron_affinity_eV": 3.38}, "film": {"formula": "PtSi", "space_group": "Pnma", "lattice_lengths_A": [5.611, 3.606, 5.932], "face": "(101)", "cells_in_the_ending": 1, "outer_planes_before_relaxing": "Pt₂Si, Si at 0.9 Å, Si at 1.7 Å, Pt₂Si at 2.5 Å", "on_the_relaxed_bare_face": "each element's outermost atom lies at a depth of 0.0 Å for Si and 0.4 Å for Pt", "note": "The lattice lengths are the unstrained crystal's, and the bare levels the strained film's.", "bare_work_function_eV": 5.1}, "fit": "3 cells of PtSi(101) on 2 of CsICl₂(11-20), with [1-1-1] along [1-102], in 88.2 Å² and 120 atoms; the film is strained by +0.0% and −0.2% in the plane and +0.2% along its normal", "values": {"electron_barrier_eV": 0.91, "hole_barrier_eV": 2.3, "work_of_separation_J_per_m2": 1.12, "shortest_distance_across_A": 2.21, "interface_dipole_eV": 0.81}, "standard_errors": {}, "definitions": {"electron_barrier_eV": "The substrate's conduction edge less the Fermi level.", "hole_barrier_eV": "The Fermi level less the substrate's valence edge.", "work_of_separation_J_per_m2": "The energy to part the interface into two relaxed slabs, with the film still strained.", "shortest_distance_across_A": "The shortest distance between an atom of the substrate and one of the film.", "interface_dipole_eV": "How far joining raises the film's levels against the substrate's, from where a common vacuum level puts them."}, "search": ["the learned potential PET-MAD, with D3's dispersion, relaxed 32 placings, and has a work of separation of 1.23 J/m² for this one", "CsICl₂ ends, before relaxing and in one cell of its face, in CsICl₂, CsICl₂ at 3.1 Å", "PtSi ends, before relaxing and in one cell of its face, in Pt₂Si, Si at 0.9 Å, Si at 1.7 Å, Pt₂Si at 2.5 Å"], "other_endings": [], "bonding": "shortest distance across 2.21 Å (Si–Cl, the film's atom first); contacts within 1.17 times their covalent radii and 0.7 Å of both atoms' shortest: Si–Cl 2.3 per nm² at 2.21–2.31 Å, Pt–Cl 3.4 per nm² at 2.36–2.53 Å, Pt–I 2.3 per nm² at 2.67–2.77 Å, Si–Cs 2.3 per nm² at 3.73–4.13 Å", "structure": {"cell_A": [[3.743, 8.101, 0.0], [-7.144, 8.101, 0.0], [0.0, 0.0, 43.2]], "symbols": "Cs I Cl Cl Cs I Cl Cl Cs I Cl Cl Cs I Cl Cl Cs I Cl Cl Cs I Cl Cl Cs I Cl Cl Cs I Cl Cl Cs I Cl Cl Cs I Cl Cl Cs I Cl Cl Cs I Cl Cl Pt Pt Si Si Si Si Pt Pt Pt Pt Si Si Si Si Pt Pt Pt Pt Si Si Si Si Pt Pt Pt Pt Si Si Si Si Pt Pt Pt Pt Si Si Si Si Pt Pt Pt Pt Si Si Si Si Pt Pt Pt Pt Si Si Si Si Pt Pt Pt Pt Si Si Si Si Pt Pt Pt Pt Si Si Si Si Pt Pt", "substrate_atoms": 48, "positions_from_the_learned_potential_A": [[1.87, 4.05, 7.12], [1.01, 8.1, 6.77], [-2.6, 9.89, 6.81], [-0.82, 6.3, 6.81], [3.73, 8.1, 10.0], [-2.56, 12.15, 10.1], [1.04, 5.76, 10.09], [-4.46, 10.44, 10.1], [-5.27, 12.15, 13.21], [1.02, 8.1, 13.21], [-2.51, 9.79, 13.21], [-0.89, 6.41, 13.21], [-3.4, 16.2, 16.33], [-2.55, 12.15, 16.33], [1.06, 5.74, 16.33], [-4.47, 10.46, 16.33], [-5.26, 12.14, 19.34], [1.01, 8.09, 19.54], [-2.55, 9.89, 19.55], [-0.81, 6.3, 19.59], [-7.07, 8.17, 22.31], [-3.74, 12.56, 23.27], [1.03, 7.25, 23.74], [-4.39, 9.3, 23.82], [0.17, 12.15, 7.12], [-4.43, 8.1, 6.77], [-0.9, 1.79, 6.81], [-2.52, 14.4, 6.81], [-1.71, 8.1, 10.0], [-0.86, 4.05, 10.1], [-4.4, 5.76, 10.09], [0.99, 10.44, 10.1], [0.17, 12.15, 13.21], [-4.42, 8.1, 13.21], [-0.81, 1.69, 13.21], [-2.59, 14.51, 13.21], [-1.7, 8.1, 16.33], [-0.85, 4.05, 16.33], [-4.38, 5.74, 16.33], [0.98, 10.46, 16.33], [-3.57, 4.06, 19.31], [-4.41, 8.1, 19.5], [-0.9, 1.78, 19.49], [-2.52, 14.44, 19.5], [-1.78, 8.07, 22.4], [-0.35, 3.72, 23.29], [-4.43, 5.97, 23.08], [0.03, 10.77, 23.95], [-2.47, 13.25, 36.33], [-4.38, 9.14, 36.3], [-3.82, 4.85, 36.43], [-2.6, 10.72, 35.77], [-5.36, 10.68, 34.86], [-1.81, 13.82, 34.19], [-3.63, 12.21, 33.93], [-3.18, 5.42, 33.9], [-5.43, 10.63, 32.41], [-1.19, 11.95, 32.35], [-3.01, 10.36, 32.23], [-3.17, 5.43, 31.53], [-2.16, 13.5, 30.75], [-4.69, 11.28, 30.07], [-4.14, 7.0, 29.91], [-2.26, 10.98, 29.89], [-2.22, 13.45, 28.42], [-4.09, 9.52, 28.29], [-3.54, 5.17, 28.19], [-2.31, 11.07, 27.44], [-5.03, 11.03, 26.52], [-5.09, 5.97, 25.16], [-3.18, 12.6, 25.85], [-2.9, 5.88, 26.08], [2.29, 7.85, 36.33], [0.38, 3.74, 36.3], [-6.21, 7.55, 36.43], [2.16, 5.31, 35.77], [-0.6, 5.28, 34.86], [2.96, 8.42, 34.19], [1.13, 6.81, 33.93], [-5.56, 8.12, 33.9], [-0.67, 5.23, 32.41], [-3.57, 14.65, 32.35], [1.76, 4.96, 32.23], [-5.55, 8.13, 31.53], [2.6, 8.1, 30.75], [0.07, 5.87, 30.08], [0.62, 1.57, 29.91], [2.46, 5.63, 29.9], [2.63, 8.12, 28.35], [0.74, 4.07, 28.34], [-5.83, 7.75, 28.04], [2.55, 5.61, 27.43], [-0.29, 5.62, 26.61], [-0.29, 0.68, 26.04], [1.54, 7.23, 26.01], [-5.08, 8.25, 25.89], [-0.09, 10.55, 36.33], [-2.0, 6.44, 36.3], [-1.44, 2.15, 36.43], [-0.22, 8.02, 35.77], [-2.98, 7.98, 34.86], [0.58, 11.12, 34.19], [-1.25, 9.51, 33.93], [-0.79, 2.72, 33.9], [-3.05, 7.93, 32.41], [1.19, 9.25, 32.35], [-0.63, 7.66, 32.23], [-0.78, 2.73, 31.53], [0.22, 10.8, 30.75], [-2.33, 8.58, 30.08], [-1.74, 4.28, 29.93], [0.13, 8.32, 29.92], [0.28, 10.84, 28.38], [-1.64, 6.77, 28.42], [-1.07, 2.46, 28.1], [0.09, 8.33, 27.5], [-2.62, 8.31, 26.62], [-2.75, 3.5, 25.92], [-0.9, 9.85, 26.04], [-0.35, 3.12, 25.92]], "relaxed_positions_A": [[1.87, 4.05, 7.12], [1.01, 8.1, 6.77], [-2.6, 9.89, 6.81], [-0.82, 6.3, 6.81], [3.73, 8.1, 10.0], [-2.56, 12.15, 10.1], [1.04, 5.76, 10.09], [-4.46, 10.44, 10.1], [-5.27, 12.15, 13.21], [1.02, 8.1, 13.21], [-2.51, 9.79, 13.21], [-0.89, 6.41, 13.21], [-3.4, 16.2, 16.33], [-2.55, 12.15, 16.33], [1.06, 5.74, 16.33], [-4.47, 10.46, 16.33], [-5.29, 12.14, 19.65], [1.0, 8.1, 19.51], [-2.54, 9.87, 19.52], [-0.85, 6.33, 19.54], [-7.04, 8.17, 22.32], [-3.68, 12.54, 23.18], [1.1, 7.19, 23.64], [-4.4, 9.35, 23.77], [0.17, 12.15, 7.12], [-4.43, 8.1, 6.77], [-0.9, 1.79, 6.81], [-2.52, 14.4, 6.81], [-1.71, 8.1, 10.0], [-0.86, 4.05, 10.1], [-4.4, 5.76, 10.09], [0.99, 10.44, 10.1], [0.17, 12.15, 13.21], [-4.42, 8.1, 13.21], [-0.81, 1.69, 13.21], [-2.59, 14.51, 13.21], [-1.7, 8.1, 16.33], [-0.85, 4.05, 16.33], [-4.38, 5.74, 16.33], [0.98, 10.46, 16.33], [-3.58, 4.07, 19.74], [-4.4, 8.11, 19.48], [-0.89, 1.76, 19.42], [-2.53, 14.46, 19.42], [-1.76, 8.05, 22.52], [-0.32, 3.73, 23.16], [-4.4, 5.97, 23.0], [0.07, 10.75, 23.86], [-2.51, 13.23, 36.28], [-4.42, 9.12, 36.24], [-3.86, 4.83, 36.38], [-2.64, 10.7, 35.72], [-5.4, 10.66, 34.8], [-1.84, 13.8, 34.13], [-3.67, 12.19, 33.88], [-3.21, 5.4, 33.85], [-5.47, 10.61, 32.35], [-1.23, 11.93, 32.3], [-3.05, 10.34, 32.18], [-3.2, 5.41, 31.48], [-2.2, 13.48, 30.7], [-4.71, 11.26, 30.02], [-4.16, 7.0, 29.86], [-2.28, 10.96, 29.84], [-2.19, 13.45, 28.36], [-4.13, 9.53, 28.2], [-3.54, 5.16, 28.14], [-2.33, 11.08, 27.38], [-5.02, 11.09, 26.47], [-5.06, 5.96, 25.12], [-3.17, 12.62, 25.81], [-2.89, 5.85, 26.03], [2.26, 7.83, 36.28], [0.34, 3.72, 36.24], [-6.24, 7.53, 36.38], [2.12, 5.3, 35.72], [-0.64, 5.26, 34.8], [2.92, 8.4, 34.13], [1.09, 6.79, 33.88], [-5.6, 8.1, 33.85], [-0.71, 5.21, 32.35], [-3.61, 14.63, 32.3], [1.72, 4.94, 32.18], [-5.59, 8.11, 31.48], [2.56, 8.08, 30.7], [0.06, 5.86, 30.04], [0.6, 1.58, 29.86], [2.46, 5.6, 29.82], [2.64, 8.13, 28.3], [0.7, 4.07, 28.27], [-5.83, 7.74, 27.99], [2.56, 5.63, 27.36], [-0.27, 5.64, 26.6], [-0.29, 0.68, 25.97], [1.54, 7.24, 25.97], [-5.09, 8.22, 25.84], [-0.13, 10.53, 36.28], [-2.04, 6.42, 36.24], [-1.48, 2.13, 36.38], [-0.26, 8.0, 35.72], [-3.02, 7.96, 34.8], [0.54, 11.1, 34.13], [-1.29, 9.49, 33.88], [-0.83, 2.7, 33.85], [-3.09, 7.91, 32.35], [1.15, 9.23, 32.3], [-0.66, 7.64, 32.18], [-0.82, 2.71, 31.48], [0.18, 10.78, 30.7], [-2.33, 8.56, 30.03], [-1.76, 4.28, 29.89], [0.14, 8.29, 29.86], [0.29, 10.85, 28.34], [-1.68, 6.76, 28.36], [-1.09, 2.44, 28.02], [0.05, 8.29, 27.44], [-2.63, 8.31, 26.55], [-2.76, 3.48, 25.81], [-0.88, 9.87, 26.04], [-0.33, 3.13, 25.86]], "largest_force_eV_per_A": 0.058}, "notes_on_the_results": {"warnings": ["The joined cell has rearranged, moving an atom of Cl in CsICl₂ by 1.8 Å, and another search could end elsewhere.", "The crystals have begun to react or mix, and the values include that. These atoms have lost at least half of their shortest bonds to their own crystal, and are bonded to the other: 2 I of CsICl₂ (from Cl to Pt), 2 Cl of CsICl₂ (from I to Pt) and 2 Cl of CsICl₂ (from I to Si)."]}, "run_times": ["structure search with the learned potential PET-MAD and D3 (120 atoms): 266 s on 16 vCPUs (AMD EPYC).", "r²SCAN+rVV10 potentials and edges of a bulk crystal in our DFT code (4 atoms): 6 s on 16 vCPUs (Intel Xeon).", "HSE06 band edges of a bulk crystal in our DFT code (4 atoms): 6 s on 16 vCPUs (AMD EPYC).", "r²SCAN+rVV10 relaxation of a slab in our DFT code, 3 runs (48 to 120 atoms): 76 to 705 s each on 16 vCPUs (Intel Xeon).", "r²SCAN+rVV10 single point of a slab in our DFT code, 3 runs (48 to 120 atoms): 49 to 245 s each on 16 vCPUs (Intel Xeon)."]}